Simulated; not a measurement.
{"formula": "KLa2OsO6", "space_group": "P2_1/c", "property": "orbital make-up of the electronic states", "method": {"name": "r²SCAN, with Löwdin's projections of the states", "program": "our DFT code", "known_error": "In our tests on 61 crystals, our DFT code and VASP agreed within 0.05 eV on a centre and 1 point on a share nine times in ten, but another choice of orbitals often changes a share by 10 to 60% of itself, and typically moves a centre by 0.1 eV, or by 0.3 for an early metal's d and 0.7 for a metal's p."}, "notes": ["Our DFT code projects the states on free atoms' orbitals, made orthogonal by Löwdin's method, and our own script averages over energy, so counts and shares are approximate.", "A shell's centre is the mean energy of the middle 80% of its filled states, over all its element's atoms, and its marks are the means around their 10% and 90% points. Its count includes its share of the bonds, so a formally empty shell has one too.", "What a shell has below the lowest energy that is counted, as in the 2s bands of N, O and F, is left out, so its count can be short.", "Energies are from the valence-band top, and states are counted down to −12 eV, or −17 for K 3p. A shell may have gaps between its marks, so its centre is a mean and needn't be a level. Weight in a distant band can pull a mark far out, and the centre too.", "The shares of the highest filled and the lowest empty state are means over any states that are degenerate with them. Those within 0.3 eV can differ, since a flatter band nearby can outweigh that state.", "The rest of the states lies in shells that aren't named, such as most elements' outer s, or in no orbital, as between the atoms. Most metals' empty p shells aren't projected on, so their neighbours' counts and shares take in part of that weight.", "The d shell of La is wide enough to take in part of the neighbours' states, so its weight in the filled states can be too high.", "The f shell of La is empty in the free atom, so its count is mixed in from other states, and its weight in the filled states depends much on the projection.", "r²SCAN puts the empty f levels of La too low, so their share of the lowest empty states can be too high.", "These states are calculated without spin–orbit coupling, which would split Os 5d.", "The remaining notes are on the crystal's structure and ground state.", "With spin–orbit coupling a gap in r²SCAN is usually too narrow, so it needn't be nearer the real one than the gap without.", "The magnetic orders were compared without spin–orbit coupling, which is strong on Os, and can change which is lowest.", "r²SCAN can choose the wrong magnetic order, or give one to a crystal that really has none."], "caution": "The crystal's structure or ground state is in some doubt; see the notes after the results.", "values": {"filled_shells": {"K 3p": {"electrons_per_atom": 5.9, "centre_eV": -12.92, "lower_mark_eV": -13.0, "upper_mark_eV": -12.8}, "La 5d": {"electrons_per_atom": 1.1, "centre_eV": -3.65, "lower_mark_eV": -5.7, "upper_mark_eV": -1.6}, "La 4f": {"electrons_per_atom": 0.2, "centre_eV": -2.69, "lower_mark_eV": -4.9, "upper_mark_eV": -0.9}, "Os 5d": {"electrons_per_atom": 5.2, "centre_eV": -4.18, "lower_mark_eV": -6.0, "upper_mark_eV": -0.1}, "O 2p": {"electrons_per_atom": 4.8, "centre_eV": -3.2, "lower_mark_eV": -5.6, "upper_mark_eV": -1.6}}, "shares_within_0.3_eV_of_the_valence_band_top_percent": {"Os 5d": 47, "O 2p": 43, "La 5d": 4, "La 4f": 2, "the rest": 3}, "shares_within_0.3_eV_of_the_conduction_band_bottom_percent": {"Os 5d": 63, "O 2p": 25, "La 5d": 6, "La 4f": 3, "the rest": 3}, "shares_of_the_highest_filled_state_percent": {"O 2p": 46, "Os 5d": 46, "La 5d": 3, "La 4f": 2, "the rest": 2}, "shares_of_the_lowest_empty_state_percent": {"Os 5d": 64, "O 2p": 20, "La 5d": 11, "La 4f": 2, "the rest": 3}}, "structure": {"cell": {"a": 5.711, "b": 6.254, "c": 10.01, "beta": 123.04}, "sites": [["K", "2a", 0, 0, 0], ["La", "4e", 0.2163, 0.0536, 0.7341], ["Os", "2d", 0.5, 0, 0.5], ["O", "4e", 0.1704, 0.153, 0.4632], ["O", "4e", 0.2562, 0.7458, 0.3981], ["O", "4e", 0.4259, 0.0951, 0.2919]], "relaxed_in": "r²SCAN", "starting_structure": "a guess, made by putting other elements into a known structure and scaling its cell"}, "ground_state": {"method": "r²SCAN", "program": "our DFT code", "energy_above_hull_meV_per_atom": 39, "magnetic_order": "antiferromagnetic"}, "notes_on_the_results": {"notes": ["The highest energy at which K 3p holds most of the states is −12.80 eV, and the next band begins 6.60 eV above that.", "The remaining notes are on the crystal's structure and ground state.", "The crystal's relaxation moved far from the starting structure.", "The ground state's band edges weren't searched for again with spin–orbit coupling, so its gap with that may be too wide.", "Without a U, the gap in r²SCAN of a compound with moments on an open d shell can be several times too narrow."]}, "run_times": {"this_property": ["Our DFT code, r²SCAN single point with density of states (40 atoms, 36 k-points, 324-point k-mesh for the density of states, spin-polarised): 7.4 min on 16 vCPUs (Intel Xeon)."]}}